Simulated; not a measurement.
{"series": "Adsorption of the fluorocarbons on 4H-SiC(0001), with one H on each top Si atom", "what_changes": "the carbon frame", "about": "These values are gathered from the members' own records, and the series may have further members that aren't given here. A pair of members is compared in the methods that have both. The methods disagree on it if two put it in opposite orders, each by more than any stated margin, and it's otherwise too close to tell if one is within that margin. Signs are counted likewise. A percentage is null where the mean size is within the margin. Agreement between methods doesn't show that they're right.", "quantities": [{"quantity": "adsorption energy, in eV", "methods_and_checks": ["Plane-wave PAW DFT, with one adsorbate in a periodic slab's cell. A learned potential proposed the poses, r²SCAN+rVV10 relaxed the best, and the other functionals took its lowest structure, which they relaxed again on metals and left as it was elsewhere, so another form may be lower in them. Each value is for the lowest structure found in which the adsorbate stays whole, counted from the clean slab and the free adsorbate, and is negative for binding. A member that reacted in every start, or in effect in its lowest structure, is missing. Reactions weren't searched for and no barrier was calculated, so a member with no remark on a lower product may be only metastable too. Members can also differ in their cell, as each one's coverage shows, and unlike surfaces in their slab's thickness and in how fully they're ended."], "members": [{"member": "CF4", "note": "1.0 per nm²; no bond to the surface; its class is unchecked against measurements", "r²SCAN+rVV10": -0.14, "rev-vdW-DF2": -0.12, "RPBE-D3": -0.1, "HSE06-D3": -0.13, "ωB97M-V": -0.16}, {"member": "C4F6", "note": "1.0 per nm²; no bond to the surface; its class is unchecked against measurements", "r²SCAN+rVV10": -0.35, "rev-vdW-DF2": -0.27, "RPBE-D3": -0.24, "HSE06-D3": -0.33, "ωB97M-V": -0.35}, {"member": "C4F8", "note": "1.0 per nm²; no bond to the surface; its class is unchecked against measurements", "r²SCAN+rVV10": -0.26, "rev-vdW-DF2": -0.22, "RPBE-D3": -0.2, "HSE06-D3": -0.25, "ωB97M-V": -0.3}], "agreement": {"margin": 0.05, "all methods": {"on_each_member's_sign": {"agree": 3, "disagree": 0}, "on_each_pair's_order": {"agree": 2, "disagree": 0, "too_close_to_tell": 1}}, "rev-vdW-DF2 against r²SCAN+rVV10": {"on_each_member's_sign": {"agree": 3, "disagree": 0}, "on_each_pair's_order": {"agree": 2, "disagree": 0, "too_close_to_tell": 1}, "mean_difference": 0.0467, "mean_absolute_difference_as_percent_of_the_mean_size": 18.7, "mean_absolute_difference_in_changes_between_members_as_percent_of_their_mean_size": 28.6}, "RPBE-D3 against r²SCAN+rVV10": {"on_each_member's_sign": {"agree": 3, "disagree": 0}, "on_each_pair's_order": {"agree": 2, "disagree": 0, "too_close_to_tell": 1}, "mean_difference": 0.07, "mean_absolute_difference_as_percent_of_the_mean_size": 28.0, "mean_absolute_difference_in_changes_between_members_as_percent_of_their_mean_size": 33.3}, "HSE06-D3 against r²SCAN+rVV10": {"on_each_member's_sign": {"agree": 3, "disagree": 0}, "on_each_pair's_order": {"agree": 3, "disagree": 0}, "mean_difference": 0.0133, "mean_absolute_difference_as_percent_of_the_mean_size": 5.3, "mean_absolute_difference_in_changes_between_members_as_percent_of_their_mean_size": 4.8}, "ωB97M-V against r²SCAN+rVV10": {"on_each_member's_sign": {"agree": 3, "disagree": 0}, "on_each_pair's_order": {"agree": 2, "disagree": 0, "too_close_to_tell": 1}, "mean_difference": -0.02, "mean_absolute_difference_as_percent_of_the_mean_size": 8.0, "mean_absolute_difference_in_changes_between_members_as_percent_of_their_mean_size": 19.0}}}]}